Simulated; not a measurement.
{"series": "Ideal strengths of W5Si3-type Mo5Si3", "what_changes": "the load", "about": "These values are gathered from the members' own records, and the series may have further members that aren't given here. A pair of members is compared in the methods that have both. The methods disagree on it if two put it in opposite orders, each by more than any stated margin, and it's otherwise too close to tell if one is within that margin. Signs are counted likewise. A percentage is null where the mean size is within the margin. Agreement between methods doesn't show that they're right.", "quantities": [{"quantity": "the peak stress, in GPa", "methods_and_checks": [{"for": ["tension along [0 0 1]", "tension along [1 0 0]", "tension along [1 1 0]"], "about": "The ideal strength is the first peak of the true stress against the engineering strain, along a path that keeps the cell's periodicity and the symmetry that the load leaves. It is an upper bound for a crystal with no defects, and real ones usually fail far below it. Each functional followed its own path in VASP 6.6.1 (a patched build). On the cases calculated so far, the main method missed its check against published measurements, most of them taken from abstracts or at second hand: the limit in tension should be at least the strength of the best whiskers, nanowires and sheets, and was 2.4 times that at the median of 31 axes. But it was over 10% below in 5, mostly fcc metals along [1 1 0], whose measurements are themselves doubtful. Over all, the order was right in 84% of the pairs whose measurements differ by over 30%."}, {"for": ["shear on (0 1 0) along [0 0 1]", "shear on (1 1 0) along [0 0 1]", "shear on (1 1 0) along [1 -1 1]"], "about": "The ideal strength is the first peak of the true stress against the engineering strain, along a path that keeps the cell's periodicity and the symmetry that the load leaves. It is an upper bound for a crystal with no defects, and real ones usually fail far below it. Each functional followed its own path in VASP 6.6.1 (a patched build). On the cases calculated so far, the main method missed its check against published measurements, most of them taken from abstracts or at second hand: a crystal's lowest limit in shear differed from the stress at an indenter's first pop-in by 38% (1.9 GPa) at the median of 22 crystals, and was the higher in 12, and the order was right in 83% of the pairs whose measurements differ by over 30%."}], "members": [{"member": "tension along [0 0 1]", "note": "In r²SCAN the path becomes unstable at about 9.8% strain and 22.3 GPa, which is 75% of its highest stress, by a soft phonon at q = (1, 0, 0). Beyond that the crystal would leave this path. It may fail there, or turn into a less symmetric form that carries more, which wasn't followed.", "r2SCAN": 29.6, "PBEsol": 31.5, "RPBE": 27.4}, {"member": "tension along [1 0 0]", "r2SCAN": 25.1, "PBEsol": 26.0, "RPBE": 22.7}, {"member": "tension along [1 1 0]", "note": "In r²SCAN the path becomes unstable at about 11.4% strain and 25.5 GPa, which is 90% of its highest stress, by a long elastic wave that runs along about (1, 0, 0) in x, y and z and moves the atoms along (0, 0, 1), or else by a phonon at Γ, which is imaginary in the same test. Beyond that the crystal would leave this path. It may fail there, or turn into a less symmetric form that carries more, which wasn't followed.", "r2SCAN": 28.3, "PBEsol": 29.0, "RPBE": 25.5}, {"member": "shear on (0 1 0) along [0 0 1]", "r2SCAN": 17.3, "PBEsol": 16.8, "RPBE": 15.5}, {"member": "shear on (1 1 0) along [0 0 1]", "r2SCAN": 17.6, "PBEsol": 17.0, "RPBE": 15.6}, {"member": "shear on (1 1 0) along [1 -1 1]", "r2SCAN": 19.4, "PBEsol": 19.5, "RPBE": 17.4}], "agreement": {"margin": 0.2, "all methods": {"on_each_member's_sign": {"agree": 6, "disagree": 0}, "on_each_pair's_order": {"agree": 14, "disagree": 0, "too_close_to_tell": 1}}, "PBEsol against r2SCAN": {"on_each_member's_sign": {"agree": 6, "disagree": 0}, "on_each_pair's_order": {"agree": 14, "disagree": 0, "too_close_to_tell": 1}, "mean_difference": 0.417, "mean_absolute_difference_as_percent_of_the_mean_size": 3.4, "mean_absolute_difference_in_changes_between_members_as_percent_of_their_mean_size": 17.4}, "RPBE against r2SCAN": {"on_each_member's_sign": {"agree": 6, "disagree": 0}, "on_each_pair's_order": {"agree": 14, "disagree": 0, "too_close_to_tell": 1}, "mean_difference": -2.2, "mean_absolute_difference_as_percent_of_the_mean_size": 9.6, "mean_absolute_difference_in_changes_between_members_as_percent_of_their_mean_size": 6.4}}}, {"quantity": "the strain at the peak, in per cent", "methods_and_checks": [{"for": ["tension along [0 0 1]", "tension along [1 0 0]", "tension along [1 1 0]"], "about": "The ideal strength is the first peak of the true stress against the engineering strain, along a path that keeps the cell's periodicity and the symmetry that the load leaves. It is an upper bound for a crystal with no defects, and real ones usually fail far below it. Each functional followed its own path in VASP 6.6.1 (a patched build). On the cases calculated so far, the main method missed its check against published measurements, most of them taken from abstracts or at second hand: the limit in tension should be at least the strength of the best whiskers, nanowires and sheets, and was 2.4 times that at the median of 31 axes. But it was over 10% below in 5, mostly fcc metals along [1 1 0], whose measurements are themselves doubtful. Over all, the order was right in 84% of the pairs whose measurements differ by over 30%."}, {"for": ["shear on (0 1 0) along [0 0 1]", "shear on (1 1 0) along [0 0 1]", "shear on (1 1 0) along [1 -1 1]"], "about": "The ideal strength is the first peak of the true stress against the engineering strain, along a path that keeps the cell's periodicity and the symmetry that the load leaves. It is an upper bound for a crystal with no defects, and real ones usually fail far below it. Each functional followed its own path in VASP 6.6.1 (a patched build). On the cases calculated so far, the main method missed its check against published measurements, most of them taken from abstracts or at second hand: a crystal's lowest limit in shear differed from the stress at an indenter's first pop-in by 38% (1.9 GPa) at the median of 22 crystals, and was the higher in 12, and the order was right in 83% of the pairs whose measurements differ by over 30%."}], "members": [{"member": "tension along [0 0 1]", "note": "In r²SCAN the path becomes unstable at about 9.8% strain and 22.3 GPa, which is 75% of its highest stress, by a soft phonon at q = (1, 0, 0). Beyond that the crystal would leave this path. It may fail there, or turn into a less symmetric form that carries more, which wasn't followed.", "r2SCAN": 37.5, "PBEsol": 37.5, "RPBE": 37.5}, {"member": "tension along [1 0 0]", "r2SCAN": 17.5, "PBEsol": 17.5, "RPBE": 17.5}, {"member": "tension along [1 1 0]", "note": "In r²SCAN the path becomes unstable at about 11.4% strain and 25.5 GPa, which is 90% of its highest stress, by a long elastic wave that runs along about (1, 0, 0) in x, y and z and moves the atoms along (0, 0, 1), or else by a phonon at Γ, which is imaginary in the same test. Beyond that the crystal would leave this path. It may fail there, or turn into a less symmetric form that carries more, which wasn't followed.", "r2SCAN": 17.5, "PBEsol": 20.0, "RPBE": 17.5}, {"member": "shear on (0 1 0) along [0 0 1]", "r2SCAN": 24.5, "PBEsol": 24.5, "RPBE": 24.5}, {"member": "shear on (1 1 0) along [0 0 1]", "r2SCAN": 26.3, "PBEsol": 24.5, "RPBE": 26.2}, {"member": "shear on (1 1 0) along [1 -1 1]", "r2SCAN": 24.5, "PBEsol": 23.3, "RPBE": 23.4}], "agreement": {"margin": 2.0, "all methods": {"on_each_member's_sign": {"agree": 6, "disagree": 0}, "on_each_pair's_order": {"agree": 11, "disagree": 0, "too_close_to_tell": 4}}, "PBEsol against r2SCAN": {"on_each_member's_sign": {"agree": 6, "disagree": 0}, "on_each_pair's_order": {"agree": 11, "disagree": 0, "too_close_to_tell": 4}, "mean_difference": -0.0833, "mean_absolute_difference_as_percent_of_the_mean_size": 3.7, "mean_absolute_difference_in_changes_between_members_as_percent_of_their_mean_size": 19.9}, "RPBE against r2SCAN": {"on_each_member's_sign": {"agree": 6, "disagree": 0}, "on_each_pair's_order": {"agree": 11, "disagree": 0, "too_close_to_tell": 4}, "mean_difference": -0.2, "mean_absolute_difference_as_percent_of_the_mean_size": 0.8, "mean_absolute_difference_in_changes_between_members_as_percent_of_their_mean_size": 4.6}}}]}